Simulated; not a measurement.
{"series": "Wet etching by OH⁻, with 3 further water molecules: SiH–SiH₃, with SiH₃ or OSiH₃ on the centre", "what_changes": "the number of OSiH₃ groups on the centre", "about": "These values are gathered from the members' own records, and the series may have further members that aren't given here. A pair of members is compared in the methods that have both. The methods disagree on it if two put it in opposite orders, each by more than any stated margin, and it's otherwise too close to tell if one is within that margin. Signs are counted likewise. A percentage is null where the mean size is within the margin. Agreement between methods doesn't show that they're right.", "quantities": [{"quantity": "the free-energy barrier at 25 °C, in kJ/mol, as the largest rise from the separate reactants, their complex or an intermediate", "methods_and_checks": ["Each cluster is a free molecule, whose name gives the bond that breaks after a dash, or as atoms 1 and 2 of its SMILES, and one step's rate isn't a film's etch rate. The functionals' values are def2-TZVPD single points by PySCF 2.15.1, in SMD water unless another continuum is named, on B3LYP-D4's structures, which a learned potential proposed, and with B3LYP-D4's vibrations. Any CCSD(T) is Psi4 1.11's DLPNO, with MP2's correction to the basis limit and ωB97M-V's solvation. The separate reactants are the cluster alone, and the etchant with its waters, each at 1 mol/L but for water, which is pure. Every method's barrier is along the path whose top is the lowest found by ωB97M-V, though it may start from a minimum beside that path, and every method's highest free energy is on that same path, which needn't be the lowest by the other methods. These calculations missed their check against measurements. ωB97M-V's barriers are 13 kJ/mol (17%) off on average for molecules in water, and order 49 of 53 clearly different pairs rightly, but its differences are about as far off as the measured ones are large. Against films' etch rates it's 27 kJ/mol (30%) off for Si, Ge and their compounds, and 44 (54%) too low for metals' oxides. It orders only 24 of 35 clear pairs of films rightly, and wrongly makes nitride faster than silica in dilute HF, and Ge slower than Si in H₂O₂.", "Water's own path also runs in such a bath, so a barrier above water's doesn't mean that this etchant slows the step."], "members": [{"member": "SiH(SiH₃)₂–SiH₃", "note": "Associative.", "ωB97M-V": 56.9, "PBE0-D3(BJ)": 61.0, "r²SCAN-D4": 58.8, "LC-ωPBE-D3(BJ)": 75.2, "CCSD(T)": 63.8, "ωB97M-V in C-PCM": 48.9}, {"member": "SiH(OSiH₃)(SiH₃)–SiH₃", "note": "Associative. Its record lists a doubt.", "ωB97M-V": 33.2, "PBE0-D3(BJ)": 37.0, "r²SCAN-D4": 32.0, "LC-ωPBE-D3(BJ)": 38.1, "CCSD(T)": 41.7, "ωB97M-V in C-PCM": 39.7}, {"member": "SiH(OSiH₃)₂–SiH₃", "note": "Associative.", "ωB97M-V": 35.7, "PBE0-D3(BJ)": 40.1, "r²SCAN-D4": 31.1, "LC-ωPBE-D3(BJ)": 41.9, "ωB97M-V in C-PCM": 34.1}], "agreement": {"margin": 4.0, "all methods": {"on_each_member's_sign": {"agree": 3, "disagree": 0}, "on_each_pair's_order": {"agree": 2, "disagree": 0, "too_close_to_tell": 1}}, "PBE0-D3(BJ) against ωB97M-V": {"on_each_member's_sign": {"agree": 3, "disagree": 0}, "on_each_pair's_order": {"agree": 2, "disagree": 0, "too_close_to_tell": 1}, "mean_difference": 4.1, "mean_absolute_difference_as_percent_of_the_mean_size": 9.8, "mean_absolute_difference_in_changes_between_members_as_percent_of_their_mean_size": 2.5}, "r²SCAN-D4 against ωB97M-V": {"on_each_member's_sign": {"agree": 3, "disagree": 0}, "on_each_pair's_order": {"agree": 2, "disagree": 0, "too_close_to_tell": 1}, "mean_difference": -1.3, "mean_absolute_difference_as_percent_of_the_mean_size": 6.1, "mean_absolute_difference_in_changes_between_members_as_percent_of_their_mean_size": 27.4}, "LC-ωPBE-D3(BJ) against ωB97M-V": {"on_each_member's_sign": {"agree": 3, "disagree": 0}, "on_each_pair's_order": {"agree": 2, "disagree": 0, "too_close_to_tell": 1}, "mean_difference": 9.8, "mean_absolute_difference_as_percent_of_the_mean_size": 23.4, "mean_absolute_difference_in_changes_between_members_as_percent_of_their_mean_size": 56.5}, "ωB97M-V in C-PCM against ωB97M-V": {"on_each_member's_sign": {"agree": 3, "disagree": 0}, "on_each_pair's_order": {"agree": 2, "disagree": 0, "too_close_to_tell": 1}, "mean_difference": -1.03, "mean_absolute_difference_as_percent_of_the_mean_size": 12.8, "mean_absolute_difference_in_changes_between_members_as_percent_of_their_mean_size": 61.2}, "CCSD(T) against ωB97M-V": {"on_each_member's_sign": {"agree": 2, "disagree": 0}, "on_each_pair's_order": {"agree": 1, "disagree": 0}, "mean_difference": 7.7, "mean_absolute_difference_as_percent_of_the_mean_size": 17.1, "mean_absolute_difference_in_changes_between_members_as_percent_of_their_mean_size": 6.8}}}, {"quantity": "the path's highest free energy above the separate reactants at 25 °C, in kJ/mol", "methods_and_checks": ["Each cluster is a free molecule, whose name gives the bond that breaks after a dash, or as atoms 1 and 2 of its SMILES, and one step's rate isn't a film's etch rate. The functionals' values are def2-TZVPD single points by PySCF 2.15.1, in SMD water unless another continuum is named, on B3LYP-D4's structures, which a learned potential proposed, and with B3LYP-D4's vibrations. Any CCSD(T) is Psi4 1.11's DLPNO, with MP2's correction to the basis limit and ωB97M-V's solvation. The separate reactants are the cluster alone, and the etchant with its waters, each at 1 mol/L but for water, which is pure. Every method's barrier is along the path whose top is the lowest found by ωB97M-V, though it may start from a minimum beside that path, and every method's highest free energy is on that same path, which needn't be the lowest by the other methods. These calculations missed their check against measurements. ωB97M-V's barriers are 13 kJ/mol (17%) off on average for molecules in water, and order 49 of 53 clearly different pairs rightly, but its differences are about as far off as the measured ones are large. Against films' etch rates it's 27 kJ/mol (30%) off for Si, Ge and their compounds, and 44 (54%) too low for metals' oxides. It orders only 24 of 35 clear pairs of films rightly, and wrongly makes nitride faster than silica in dilute HF, and Ge slower than Si in H₂O₂.", "Water's own path also runs in such a bath, so a barrier above water's doesn't mean that this etchant slows the step."], "members": [{"member": "SiH(SiH₃)₂–SiH₃", "ωB97M-V": 56.9, "PBE0-D3(BJ)": 61.0, "r²SCAN-D4": 58.8, "LC-ωPBE-D3(BJ)": 75.2, "CCSD(T)": 63.8, "ωB97M-V in C-PCM": 48.9}, {"member": "SiH(OSiH₃)(SiH₃)–SiH₃", "ωB97M-V": 33.2, "PBE0-D3(BJ)": 37.0, "r²SCAN-D4": 32.0, "LC-ωPBE-D3(BJ)": 38.1, "CCSD(T)": 41.7, "ωB97M-V in C-PCM": 39.7}, {"member": "SiH(OSiH₃)₂–SiH₃", "ωB97M-V": 35.7, "PBE0-D3(BJ)": 40.1, "r²SCAN-D4": 31.1, "LC-ωPBE-D3(BJ)": 41.9, "ωB97M-V in C-PCM": 34.1}], "agreement": {"margin": 4.0, "all methods": {"on_each_member's_sign": {"agree": 3, "disagree": 0}, "on_each_pair's_order": {"agree": 2, "disagree": 0, "too_close_to_tell": 1}}, "PBE0-D3(BJ) against ωB97M-V": {"on_each_member's_sign": {"agree": 3, "disagree": 0}, "on_each_pair's_order": {"agree": 2, "disagree": 0, "too_close_to_tell": 1}, "mean_difference": 4.1, "mean_absolute_difference_as_percent_of_the_mean_size": 9.8, "mean_absolute_difference_in_changes_between_members_as_percent_of_their_mean_size": 2.5}, "r²SCAN-D4 against ωB97M-V": {"on_each_member's_sign": {"agree": 3, "disagree": 0}, "on_each_pair's_order": {"agree": 2, "disagree": 0, "too_close_to_tell": 1}, "mean_difference": -1.3, "mean_absolute_difference_as_percent_of_the_mean_size": 6.1, "mean_absolute_difference_in_changes_between_members_as_percent_of_their_mean_size": 27.4}, "LC-ωPBE-D3(BJ) against ωB97M-V": {"on_each_member's_sign": {"agree": 3, "disagree": 0}, "on_each_pair's_order": {"agree": 2, "disagree": 0, "too_close_to_tell": 1}, "mean_difference": 9.8, "mean_absolute_difference_as_percent_of_the_mean_size": 23.4, "mean_absolute_difference_in_changes_between_members_as_percent_of_their_mean_size": 56.5}, "ωB97M-V in C-PCM against ωB97M-V": {"on_each_member's_sign": {"agree": 3, "disagree": 0}, "on_each_pair's_order": {"agree": 2, "disagree": 0, "too_close_to_tell": 1}, "mean_difference": -1.03, "mean_absolute_difference_as_percent_of_the_mean_size": 12.8, "mean_absolute_difference_in_changes_between_members_as_percent_of_their_mean_size": 61.2}, "CCSD(T) against ωB97M-V": {"on_each_member's_sign": {"agree": 2, "disagree": 0}, "on_each_pair's_order": {"agree": 1, "disagree": 0}, "mean_difference": 7.7, "mean_absolute_difference_as_percent_of_the_mean_size": 17.1, "mean_absolute_difference_in_changes_between_members_as_percent_of_their_mean_size": 6.8}}}]}